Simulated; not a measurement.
{"series": "Adsorption of trimethylsilyl compounds, Me3SiX, on fluorinated monoclinic HfO₂(001), with 7.6 bridging F per nm², beyond DFT", "what_changes": "the group X", "about": "These values are gathered from the members' own records, and the series may have further members that aren't given here. A pair of members is compared in the methods that have both. The methods disagree on it if two put it in opposite orders, each by more than any stated margin, and it's otherwise too close to tell if one is within that margin. Signs are counted likewise. A percentage is null where the mean size is within the margin. Agreement between methods doesn't show that they're right.", "quantities": [{"quantity": "adsorption energy, in eV", "methods_and_checks": ["Plane-wave PAW DFT, with one adsorbate in a periodic slab's cell. A learned potential proposed the poses, r²SCAN+rVV10 relaxed the best, and the other functionals took its lowest structure, which they relaxed again on metals and left as it was elsewhere, so another form may be lower in them. Each value is for the lowest structure found in which the adsorbate stays whole, counted from the clean slab and the free adsorbate, and is negative for binding. A member that reacted in every start, or in effect in its lowest structure, is missing. Reactions weren't searched for and no barrier was calculated, so a member with no remark on a lower product may be only metastable too. Members can also differ in their cell, as each one's coverage shows, and unlike surfaces in their slab's thickness and in how fully they're ended. The methods beyond DFT are single points on r²SCAN+rVV10's structures. The RPA takes the whole slab and PBEsol's orbitals, and rSE adds renormalised single excitations. A CCSD(T)-corrected value is RPA+rSE's on the slab, or failing that r²SCAN+rVV10's, plus CCSD(T)'s difference from it on a capped cluster."], "members": [{"member": "SiMe3Cl", "note": "0.9 per nm²; Cl bonded to the surface's Hf at 2.81 Å; counted from a metastable form of the clean slab; the search also met a lower product of a reaction, at -1.47 eV in r²SCAN+rVV10; in r²SCAN+rVV10 its class is unchecked against measurements; in RPA+rSE its class is unchecked against measurements", "RPA+rSE": -0.81, "RPA": -0.66, "r²SCAN+rVV10": -0.83, "rev-vdW-DF2": -0.68, "RPBE-D3": -0.64, "HSE06-D3": -0.91, "ωB97M-V": -0.88}, {"member": "SiMe3(NMe2)", "note": "0.9 per nm²; N bonded to the surface's Hf at 2.49 Å; counted from a metastable form of the clean slab; in r²SCAN+rVV10 its class is unchecked against measurements; in RPA+rSE its class is unchecked against measurements", "RPA+rSE": -1.38, "RPA": -1.14, "r²SCAN+rVV10": -1.32, "rev-vdW-DF2": -1.05, "RPBE-D3": -1.07, "HSE06-D3": -1.34, "ωB97M-V": -1.42}], "agreement": {"margin": 0.05, "all methods": {"on_each_member's_sign": {"agree": 2, "disagree": 0}, "on_each_pair's_order": {"agree": 1, "disagree": 0}}, "RPA against RPA+rSE": {"on_each_member's_sign": {"agree": 2, "disagree": 0}, "on_each_pair's_order": {"agree": 1, "disagree": 0}, "mean_difference": 0.195, "mean_absolute_difference_as_percent_of_the_mean_size": 17.8, "mean_absolute_difference_in_changes_between_members_as_percent_of_their_mean_size": 15.8}, "r²SCAN+rVV10 against RPA+rSE": {"on_each_member's_sign": {"agree": 2, "disagree": 0}, "on_each_pair's_order": {"agree": 1, "disagree": 0}, "mean_difference": 0.02, "mean_absolute_difference_as_percent_of_the_mean_size": 3.7, "mean_absolute_difference_in_changes_between_members_as_percent_of_their_mean_size": 14.0}, "rev-vdW-DF2 against RPA+rSE": {"on_each_member's_sign": {"agree": 2, "disagree": 0}, "on_each_pair's_order": {"agree": 1, "disagree": 0}, "mean_difference": 0.23, "mean_absolute_difference_as_percent_of_the_mean_size": 21.0, "mean_absolute_difference_in_changes_between_members_as_percent_of_their_mean_size": 35.1}, "RPBE-D3 against RPA+rSE": {"on_each_member's_sign": {"agree": 2, "disagree": 0}, "on_each_pair's_order": {"agree": 1, "disagree": 0}, "mean_difference": 0.24, "mean_absolute_difference_as_percent_of_the_mean_size": 21.9, "mean_absolute_difference_in_changes_between_members_as_percent_of_their_mean_size": 24.6}, "HSE06-D3 against RPA+rSE": {"on_each_member's_sign": {"agree": 2, "disagree": 0}, "on_each_pair's_order": {"agree": 1, "disagree": 0}, "mean_difference": -0.03, "mean_absolute_difference_as_percent_of_the_mean_size": 6.4, "mean_absolute_difference_in_changes_between_members_as_percent_of_their_mean_size": 24.6}, "ωB97M-V against RPA+rSE": {"on_each_member's_sign": {"agree": 2, "disagree": 0}, "on_each_pair's_order": {"agree": 1, "disagree": 0}, "mean_difference": -0.055, "mean_absolute_difference_as_percent_of_the_mean_size": 5.0, "mean_absolute_difference_in_changes_between_members_as_percent_of_their_mean_size": 5.3}}}]}